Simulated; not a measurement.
{"formula": "Ba2LaNbO6", "space_group": "I4/m", "property": "elastic stiffness", "method": {"name": "r²SCAN, from the stresses under small strains with the atoms relaxed, at 0 K", "program": "dft", "known_error": "In our tests of r²SCAN on semiconductors and insulators without moments, the bulk modulus was typically 6% from the measured one (167 crystals), and the shear modulus 4%, mostly too high (57)."}, "notes": ["The remaining notes are on the crystal's structure and ground state.", "In a wide-gap oxide of Ti, V, Nb, Ta, Mo or W, the gap in r²SCAN is typically 0 to 15% below the measured edge of absorption, by our tests."], "caution": "Some of these results are doubtful; see the notes after them.", "values": {"bulk_modulus_GPa": null, "shear_modulus_GPa": null, "young_modulus_GPa": null, "poisson_ratio": null, "elastically_stable": null, "elastic_constants_GPa": null, "density_g_per_cm3": 6.19}, "structure": {"cell": {"a": 6.075, "c": 8.765}, "sites": [["Ba", "4d", 0, 0.5, 0.25], ["La", "2a", 0, 0, 0], ["Nb", "2b", 0, 0, 0.5], ["O", "4e", 0, 0, 0.271], ["O", "8h", 0.2201, 0.326, 0]], "relaxed_in": "r²SCAN", "starting_structure": "a guess, made by putting other elements into another crystal's structure, and relaxing or resizing it with learned potentials"}, "ground_state": {"method": "r²SCAN", "program": "dft", "energy_above_hull_meV_per_atom": 0, "magnetic_order": "none"}, "notes_on_the_results": {"notes": ["A strain of about 1% moves atoms by up to 0.27 Å, too far for the stresses to be taken as linear in it, so there are no reliable elastic constants. The crystal is very soft along that motion, or unstable. Atoms of the site O1, counting that element's sites in the structure's order, move furthest, one of them roughly along [1−10], under the strain ε₃ = −1%, ε₄ = −1.5%, ε₆ = −1.5% (x along a and y in the plane of a and b).", "A linear fit to the stresses all the same gives, in GPa, C₁₁ = 185, C₁₂ = 92.2, C₁₃ = 90.9, C₃₃ = 240, C₄₄ = 0.1, C₆₆ = 81.7, C₁₆ = −10.5 (atoms relaxed under strains of about 1%, x along a and y in the plane of a and b). Hill's mean of those gives a bulk modulus of 128 GPa and a shear modulus of 19.6 GPa. These numbers may be far off, and don't count as results."]}, "run_times": {"this_property": ["r²SCAN relaxation in a fixed cell for the elastic constants, 4 runs (10 atoms, 5×5×5 k-mesh): from 11 s (4 steps) to 18 s (6 steps) on 16 vCPUs (AMD EPYC), summing to 57 s."]}}